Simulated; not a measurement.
{"formula": "YV2B6", "space_group": "P6/mmm", "property": "Bader charges", "method": {"name": "r²SCAN, with Bader's analysis of the density", "program": "our DFT code", "known_error": "In our tests on over 100 crystals, our DFT code's and VASP's mean charges of an element differed by 0.01 e in the median, and by about 0.3 e at most, in perchlorates, where our DFT code's match a calculation with all the electrons."}, "notes": ["A Bader charge is not an oxidation state: in a salt it's usually smaller, and in an alloy it also counts how the atoms share the space.", "Our own script averages the atoms' charges, and gives any maximum of the density on a bond between two like atoms of a non-metal or metalloid to those atoms.", "Electrons between the atoms, as in an electride, count as an atom's unless the density has a maximum there."], "caution": "The crystal's structure or ground state is in some doubt; see the notes after the results.", "values": {"mean_charges_e": {"Y": 1.57, "V": 1.27, "B": -0.69}, "mean_basin_volumes_Å3": {"Y": 11.3, "V": 9.5, "B": 9.0}}, "structure": {"cell": {"a": 5.329, "c": 3.423}, "sites": [["Y", "1a", 0, 0, 0], ["V", "2c", "1/3", "2/3", 0], ["B", "6k", 0.3418, 0, 0.5]], "relaxed_in": "r²SCAN", "starting_structure": "a guess, made by putting other elements into a known structure and scaling its cell"}, "ground_state": {"method": "r²SCAN", "program": "our DFT code", "energy_above_hull_meV_per_atom": 172, "magnetic_order": "antiferromagnetic"}, "notes_on_the_results": {"notes": ["The remaining notes are on the crystal's structure and ground state.", "Only some starts reach its moments, and DFT often gives such a metal moments that the real one lacks, so this one's may not be real."]}, "run_times": {"this_property": ["Our DFT code, r²SCAN single point with Bader charges (18 atoms, 648 k-points, spin-polarised): 18 s on 16 vCPUs (AMD EPYC)."]}}